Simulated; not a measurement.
{"property": "migration barrier, by several methods", "host": "SrO", "host_structure": "rock-salt", "defect": "vacancy of O", "charge": 2, "unpaired_electrons": 0, "definition": "One hop of an atom of O into the fully charged vacancy, over the shortest distance between two sites of that element (in r²SCAN's perfect crystal, 3.65 Å), counted from the lower of its two ends. It had one elastic band, and no other path or form was sought, so it needn't be the barrier to long-range diffusion. That charge needn't be the stable one.", "in_every_method": "The structures are r²SCAN's, in fixed supercells on the host's r²SCAN lattice, and the other methods' values are at those. A method shares the doubts of those that it builds on. There is no zero-point, thermal or spin–orbit term, and the two functionals have no added dispersion term. The supercells have no spin polarisation. A charged cell has a uniform background, and no correction, which would nearly cancel in a barrier.", "check_against_measurements": "The measured barriers were in cubic halides, LiH, MgO and SrTiO₃, and all but one were under 1 eV, so they say little of other oxides, nitrides or higher charges, whose errors may be several times as large.", "methods": [{"method": "r²SCAN", "program": "dft", "how": "Plane-wave PAW DFT at 520 eV, in 216 sites. The structures were relaxed with Γ alone, and the value is from single points with one mean-value k-point.", "known_error": "It missed 18 measured barriers of vacancies in simple salts and oxides by 0.10 eV on average (at worst 0.34 too low).", "barrier_eV": 1.58, "energies_of_the_band's_images_as_relaxed_eV": [0.0, 0.34, 1.19, 1.55, 1.19, 0.34, 0.0]}, {"method": "HSE06", "program": "dft", "how": "r²SCAN's value, plus the change from r²SCAN to HSE06 in self-consistent single points, in 64 sites at 520 eV with one mean-value k-point.", "known_error": "It missed 18 measured barriers of vacancies in simple salts and oxides by 0.12 eV on average (at worst 0.38 too low).", "barrier_eV": 1.53}, {"method": "RPA+ on r²SCAN's orbitals", "program": "dft", "how": "r²SCAN's value, plus the change from r²SCAN to exact exchange with random-phase correlation and a local short-range correction, evaluated once on r²SCAN's orbitals. That is for the whole cell of 64 sites at 500 eV, without the cores' correlation, at the one k-point (½, ½, 0).", "known_error": "It missed 18 measured barriers of vacancies in simple salts and oxides by 0.09 eV on average (at worst 0.33 too low). Another k-point moved its change by up to 0.24 eV in a test with a small gap, and by 0.03 or less in four others.", "barrier_eV": 1.7, "each_run_with_its_scf": ["9.6 minutes on 32 vCPUs, with 17 GiB", "10.4 minutes on 32 vCPUs, with 17 GiB"]}, {"method": "RPA+ on HSE06's orbitals", "program": "dft", "how": "HSE06's value, plus the change from HSE06 to exact exchange with random-phase correlation and a local short-range correction, evaluated once on HSE06's orbitals. That is for the whole cell of 64 sites at 500 eV, without the cores' correlation, at the one k-point (½, ½, 0).", "known_error": "It missed 18 measured barriers of vacancies in simple salts and oxides by 0.09 eV on average (at worst 0.34 too low). Other k-points moved its change by up to 0.05 eV in five hops in Si and Ge.", "barrier_eV": 1.7, "each_run_with_its_scf": ["12.3 minutes on 32 vCPUs, with 19 GiB", "13.9 minutes on 32 vCPUs, with 19 GiB"]}, {"method": "CCSD(T) embedded in RPA+", "program": "dft", "how": "The value in RPA+ on HSE06's orbitals, plus the change when coupled cluster with singles, doubles and perturbative triples replaces it for 64 electrons on and around 1 O and 7 Sr, in the same cell and at the same k-point. It keeps about 8 to 11 virtual natural orbitals for each occupied one, with an MP2 correction for more. The rest of the crystal stays in RPA+.", "known_error": "It missed 18 measured barriers of vacancies in simple salts and oxides by 0.09 eV on average (at worst 0.34 too low). A larger region or more virtual orbitals moved it by up to 0.03 eV in five simple closed-shell hops.", "barrier_eV": 1.7, "each_run_with_its_scf_and_rpa": ["39.1 minutes on 32 vCPUs, with 39 GiB", "38.1 minutes on 32 vCPUs, with 42 GiB"]}], "warnings_in_those_runs": {"correlation_precision": "With these settings, the correlated method runs partly below double precision."}, "structures": {"about": "r²SCAN's places in the smaller cell, in Å, of the atoms near the change, at the minimum and then at the saddle, where like atoms are paired by nearness. A star marks CCSD(T)'s region.", "unit_cell_ang": [[5.16, 0.0, 0.0], [0.0, 5.16, 0.0], [0.0, 0.0, 5.16]], "supercell_ang": [[10.321, 0.0, 0.0], [0.0, 10.321, 0.0], [0.0, 0.0, 10.321]], "atoms": ["O* 0.00 0.00 0.00 → 1.24 -0.39 1.24", "Sr* -0.24 0.00 2.54 → -0.31 0.02 2.80", "Sr* 2.54 0.00 -0.24 → 2.80 0.02 -0.31", "Sr* -0.05 2.58 -0.04 → 0.01 2.69 0.01", "Sr* -0.04 -2.58 -0.04 → 0.07 -2.58 0.07", "Sr* -2.62 0.00 -0.09 → -2.75 0.00 -0.05", "Sr* -0.09 0.00 -2.62 → -0.05 0.00 -2.75", "Sr* 2.54 -2.78 2.54 → 2.42 -2.58 2.42", "O 0.00 -2.54 2.54 → -0.16 -2.68 2.65", "O 2.54 -2.54 0.00 → 2.65 -2.68 -0.16"]}, "run_times": ["r²SCAN relaxation of the crystal, in the DFT code (8 atoms): 11 s on 16 vCPUs (AMD EPYC).", "r²SCAN relaxation, in the DFT code, 4 runs (63 to 215 atoms): 12 to 59 s each on 16 vCPUs (AMD EPYC).", "r²SCAN elastic band, in the DFT code, 2 runs (63 to 215 atoms): 38 to 116 s each on 32 vCPUs (AMD EPYC).", "r²SCAN single point, in the DFT code, 4 runs (63 to 215 atoms): 8 to 66 s each on 16 vCPUs (AMD EPYC).", "HSE06 single point, in the DFT code, 2 runs (63 atoms): 29 to 37 s each on 16 vCPUs (AMD EPYC).", "RPA+ single point on r²SCAN's orbitals, in the DFT code, 2 runs (63 atoms): 579 to 624 s each on 32 vCPUs (AMD EPYC).", "RPA+ single point on HSE06's orbitals, in the DFT code, 2 runs (63 atoms): 741 to 836 s each on 32 vCPUs (AMD EPYC).", "CCSD(T) within RPA+ single point on HSE06's orbitals, in the DFT code, 2 runs (63 atoms): 2,290 to 2,350 s each on 32 vCPUs (AMD EPYC)."]}